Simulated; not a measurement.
{"formula": "Sc3MnSi3", "space_group": "C2/m", "property": "altermagnetism and spin splitting", "method": {"name": "r²SCAN", "program": "dft", "known_error": "Its classing of a given order agreed with a second analysis for all 137 antiferromagnets in our tests, so it is as sure as the calculated order and structure."}, "notes": ["In the calculated order, spins are opposed in all of the Mn–Mn pairs at 3.07 Å and in none at 4.00 Å. The real crystal's pattern can be another.", "The remaining notes are on the crystal's structure and ground state.", "r²SCAN can give a metal moments that are too large, or that the real one lacks, and can choose the wrong order."], "structure": {"cell": {"a": 10.089, "b": 3.996, "c": 12.872, "beta": 109.87}, "sites": [["Sc", "4i", 0.0172, 0, 0.3757], ["Sc", "4i", 0.1042, 0, 0.9227], ["Sc", "4i", 0.2398, 0, 0.2272], ["Mn", "4i", 0.2586, 0, 0.5925], ["Si", "4i", 0.3746, 0, 0.4542], ["Si", "4i", 0.386, 0, 0.9246], ["Si", "4i", 0.4652, 0, 0.7676]], "relaxed_in": "r²SCAN", "starting_structure": "a guess, made by putting other elements into another crystal's structure, and relaxing or resizing it with learned potentials"}, "values": {"is_altermagnet": false, "largest_spin_moment_within_a_sphere_μB": 3.01}, "ground_state": {"method": "r²SCAN", "program": "dft", "energy_above_hull_meV_per_atom": 10, "magnetic_order": "antiferromagnetic"}, "notes_on_the_results": {"notes": ["It isn't an altermagnet, since a translation takes one spin's atoms to the other's, which makes the two spins' bands the same at every k-point. None of the orders that were searched is one."]}}